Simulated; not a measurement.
{"property": "nucleation of a metal on a surface: a small cluster, flat against heaped", "metal": "Sb", "atoms": 3, "substrate": "α-cristobalite SiO₂(101) with 4.9 single silanols per nm²", "series": ["Sb clusters on α-cristobalite SiO₂(101) with 4.9 single silanols per nm², by the number of atoms", "Clusters of 3 atoms on α-cristobalite SiO₂(101) with 4.9 single silanols per nm², by the metal", "Clusters of 3 Sb atoms, by the substrate"], "slab": "The slab was cut from the bulk crystal, with two sheets of tetrahedra. Its lowest layers are held at the bulk's places, and their cut bonds are capped with H. Its top was annealed with the learned potential PET-MAD-S 1.6, and r²SCAN+rVV10 then chose among several forms. Its cell has 112 atoms.", "method": "Plane-wave PAW DFT, with a dipole correction, a 2×2 k-mesh and 0.03 eV of Gaussian smearing, from which the energies are extrapolated to none. r²SCAN+rVV10 (cutoff 570 eV) chose the structures. PBEsol (510 eV) and rev-vdW-DF2 (510 eV) relaxed those again wherever they give a value, with no wider search. All are on r²SCAN+rVV10's lattice. In the DFT code each final energy had a search for lower electronic states with collinear spins, which doesn't try every magnetic order. There is no spin–orbit, zero-point or thermal term, and no vibrations were calculated. The free atom is in each method's lowest state, which needn't be the real atom's.", "search": "The learned potentials PET-MAD-S v1.6.0 and PET-OMat-S v1.0.0 (with D3) and a third one relaxed 390 random, grown and altered starts, and any that split or came within 4.3 Å of its periodic image was dropped. r²SCAN+rVV10 at 450 eV on a 1×1 k-mesh shifted off Γ began to relax 16 of their low structures, and went on with 8, of which 4 had the full settings. A potential also chose some of the relaxations' steps, but every structure here ends on DFT's own forces (at most 0.06 eV/Å, or 0.08 in the other relaxed methods).", "definitions": "A cluster is heaped if an atom sits on top of others, or stands over 1.2 Å above one and clearly further from the slab, so an upright one counts. Any other is called flat, and can be tilted, puckered or even three-dimensional. Either may be a saddle. One under which a bond of the slab has parted counts apart, as reacted. Reactions, alloying and defects weren't searched for. But for their difference, the energies are of the lower of flat and heaped, and a positive binding is a gain.", "known_errors": "This method missed our own marks against measurements. In r²SCAN+rVV10, dimers' binding on metals had a median error of 47% (0.09 eV; always guessing the measured median gives 34%), too strong in 6 of 14, with the right sign in 10 of 11 changes over 0.1 eV. Lone atoms' binding, nearly all on metals, had a median error of 26% (0.53 eV; always guessing the measured median gives 15%), too strong in 21 of 26, with the right sign in 48 of 62 changes over 0.1 eV. Whether the flat cluster of six is the lower gave the observed wetting in 50 of 59 pairs, and wrongly said 'wets' in 9 and 'does not wet' in 0, while guessing that metals alone are wetted gets 50. No nitride, silica or passivated face was among these. A search of twice the effort from another seed, on 25 random pairs of this sort, ended over 0.1 eV lower for 8 of 129 structures and as much higher for 1 (by at most 1.2 eV, or 11% of that one's binding against free atoms). It found 6 forms that the first hadn't, and missed 3. With a denser mesh (and a metal one layer thicker) or a wider sheet, the binding per atom of 12 clusters of four against free atoms moved by at most 0.09 eV (2%). Heaped less flat moved by at most 0.11 eV (10% of its mean size), but for one case whose new search missed the lowest heap, by 2.0 eV.", "note": "Its flat form's atoms differ in height by 1.0 Å, so that form isn't a level layer.", "energies_eV": {"heaped less flat, for the whole cluster (positive if flat is lower)": {"r²SCAN+rVV10": 0.1, "PBEsol": 0.06, "rev-vdW-DF2": 0.08}, "binding per atom, against lone adatoms": {"r²SCAN+rVV10": 1.71, "PBEsol": 2.07, "rev-vdW-DF2": 1.86}, "binding of the last atom, against a lone adatom": {"r²SCAN+rVV10": 2.3, "PBEsol": 2.63, "rev-vdW-DF2": 2.27}, "binding per atom, against free atoms": {"r²SCAN+rVV10": 1.9, "PBEsol": 2.11, "rev-vdW-DF2": 2.05}}, "agreement_on_the_sign": {"heaped less flat, for the whole cluster (positive if flat is lower)": "all 3 methods agree", "binding per atom, against lone adatoms": "all 3 methods agree"}, "structures_in_r²SCAN+rVV10": {"surface_cell_ang": [[12.86, 0.0], [-2.05, 12.69]], "flat": {"shape": "planar", "raised_atoms": 0, "distances_between_neighbours_ang": [2.69, 2.71, 2.89], "each_atom's_nearest_in_the_slab_ang": ["O 3.16, H 3.43", "H 2.94", "H 2.93"], "heights_over_the_clean_slab's_highest_atom_but_H_ang": [2.68, 1.99, 1.66], "largest_move_of_a_slab_atom_but_H_ang": 0.37, "bader_charge_e": 0.1, "atoms'_Hirshfeld_moments_muB": [-0.3, 0.6, 0.6], "moment_of_the_cell_muB": 1.0, "highest_filled_and_lowest_empty_level_on_the_mesh_from_the_vacuum_eV": [-4.75, -3.71], "binding_within_the_cluster_lifted_off_and_frozen_eV": 5.18, "binding_of_that_frozen_cluster_to_the_slab_eV": 0.53, "distance_to_its_periodic_image_ang": 10.1, "atoms_from_its_middle_ang": ["Sb -1.28 -0.58 0.57", "Sb 0.10 1.62 -0.12", "Sb 1.18 -1.04 -0.45"], "nearest_slab_atoms_ang": ["H 2.54 1.23 -1.71", "O -2.73 -1.44 -2.10", "H -2.52 -2.38 -2.07"]}, "heaped": {"shape": "planar", "raised_atoms": 1, "distances_between_neighbours_ang": [2.68, 2.73, 2.85], "each_atom's_nearest_in_the_slab_ang": ["O 4.89", "H 2.91", "O 3.20"], "heights_over_the_clean_slab's_highest_atom_but_H_ang": [4.04, 1.74, 1.71], "largest_move_of_a_slab_atom_but_H_ang": 0.2, "bader_charge_e": 0.08, "atoms'_Hirshfeld_moments_muB": [0.6, 0.6, -0.2], "moment_of_the_cell_muB": 1.0, "highest_filled_and_lowest_empty_level_on_the_mesh_from_the_vacuum_eV": [-4.75, -3.74], "binding_within_the_cluster_lifted_off_and_frozen_eV": 5.18, "binding_of_that_frozen_cluster_to_the_slab_eV": 0.43, "distance_to_its_periodic_image_ang": 10.2, "atoms_from_its_middle_ang": ["Sb 0.42 0.14 1.54", "Sb -0.19 -1.43 -0.76", "Sb -0.23 1.29 -0.79"], "nearest_slab_atoms_ang": ["H -2.88 -1.56 -1.85", "O 2.27 1.45 -2.78"]}}, "lone_adatom": {"binding_against_the_free_atom_eV": {"r²SCAN+rVV10": 0.19, "PBEsol": 0.04, "rev-vdW-DF2": 0.19}, "in_r²SCAN+rVV10": {"each_atom's_nearest_in_the_slab_ang": ["H 3.45"], "heights_over_the_clean_slab's_highest_atom_but_H_ang": [1.59], "largest_move_of_a_slab_atom_but_H_ang": 0.09, "bader_charge_e": 0.05, "atoms'_Hirshfeld_moments_muB": [2.8], "moment_of_the_cell_muB": 3.0, "highest_filled_and_lowest_empty_level_on_the_mesh_from_the_vacuum_eV": [-5.66, -3.09]}}, "free_atom's_unpaired_electrons": {"r²SCAN+rVV10": 3.0, "PBEsol": 3.0, "rev-vdW-DF2": 3.0, "HSE06+D3(BJ)": 3.0}, "clean_slab_in_r²SCAN+rVV10": {"band_edges_from_the_vacuum_on_a_2x2_mesh_through_Gamma_eV": [-8.31, -1.59]}, "other_runs": "Those of the lone adatom, the clean slab and the other references are in this pair's record of two atoms, and each smaller cluster's in its own.", "run_times": ["relaxations with a learned potential, and not DFT, 4 runs (115 atoms): 1 to 19 s each on one shared H100.", "search for a cluster's structures on the learned potential PET-MAD-S v1.6.0 (115 atoms): 671 s on 8 vCPUs (AMD EPYC).", "search for a cluster's structures on the learned potential PET-OMat-S v1.0.0 (115 atoms): 1,075 s on 8 vCPUs (AMD EPYC).", "r²SCAN+rVV10 points of a first look at a cluster, in the DFT code, 5 runs (115 atoms): 199 to 304 s each on 8 vCPUs (Intel Xeon).", "r²SCAN+rVV10 points of a first look at a cluster (first steps chosen on PET-MAD-S v1.6.0, corrected to them), in the DFT code, 6 runs (115 atoms): 97 to 177 s each on 8 vCPUs (AMD EPYC).", "r²SCAN+rVV10 points of a first look at a cluster (first steps chosen on PET-OMat-S v1.0.0, corrected to them), in the DFT code, 5 runs (115 atoms): 164 to 350 s each on 8 vCPUs (AMD EPYC, Intel Xeon).", "r²SCAN+rVV10 points that relax a cluster, in the DFT code, 5 runs (115 atoms): 248 to 371 s each on 8 vCPUs (AMD EPYC, Intel Xeon).", "r²SCAN+rVV10 points that relax a cluster (first steps chosen on PET-MAD-S v1.6.0, corrected to them), in the DFT code, 3 runs (115 atoms): 155 to 298 s each on 8 vCPUs (AMD EPYC, AMD EPYC 9755, Intel Xeon).", "r²SCAN+rVV10 points that relax a cluster, with the search for lower states, in the DFT code, 4 runs (115 atoms): 307 to 784 s each on 16 vCPUs (AMD EPYC, AMD EPYC 9755, Intel Xeon).", "PBEsol points that relax a cluster, with the search for lower states, in the DFT code, 2 runs (115 atoms): 255 to 274 s each on 16 vCPUs (Intel Xeon, Intel Xeon 6975P-C).", "rev-vdW-DF2 points that relax a cluster, with the search for lower states, in the DFT code, 2 runs (115 atoms): 204 to 301 s each on 16 vCPUs (Intel Xeon).", "r²SCAN+rVV10 single points of a cluster lifted off its slab, with the search for lower states, in the DFT code, 2 runs (3 atoms): 89 to 101 s each on 8 vCPUs (AMD EPYC 9755)."]}